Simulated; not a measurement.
{"formula": "Hf3Ni2Au3", "space_group": "P-62m", "property": "orbital make-up of the electronic states", "method": {"name": "r²SCAN, with Löwdin's projections of the states", "program": "our DFT code", "known_error": "In our tests on 61 crystals, our DFT code and VASP agreed within 0.05 eV on a centre and 1 point on a share nine times in ten, but another choice of orbitals often changes a share by 10 to 60% of itself, and typically moves a centre by 0.1 eV, or by 0.3 for an early metal's d and 0.7 for a metal's p."}, "notes": ["Our DFT code projects the states on free atoms' orbitals, made orthogonal by Löwdin's method, and our own script averages over energy, so counts and shares are approximate.", "A shell's centre is the mean energy of the middle 80% of its filled states, over all its element's atoms, and its marks are the means around their 10% and 90% points. Its count includes its share of the bonds, so a formally empty shell has one too.", "Energies are from the Fermi level, and states are counted down to −12 eV, or −17 for Hf 5d. A shell may have gaps between its marks, so its centre is a mean and needn't be a level. Weight in a distant band can pull a mark far out, and the centre too.", "Densities of states are of both spins, and are converged to about 5%, except beside narrow peaks and in dips. Those at the Fermi level are averaged over about 0.1 eV, so beside a steep edge they take in its tail.", "The rest of the states lies in shells that aren't named, such as most elements' outer s, or in no orbital, as between the atoms. Most metals' empty p shells aren't projected on, so their neighbours' counts and shares take in part of that weight.", "These states are calculated without spin–orbit coupling, which would split Au 5d and Hf 5d."], "values": {"filled_shells": {"Hf 5d": {"electrons_per_atom": 3.1, "centre_eV": -2.92, "lower_mark_eV": -6.2, "upper_mark_eV": -0.4}, "Ni 3d": {"electrons_per_atom": 8.8, "centre_eV": -2.42, "lower_mark_eV": -3.8, "upper_mark_eV": -1.5}, "Au 5d": {"electrons_per_atom": 9.5, "centre_eV": -5.41, "lower_mark_eV": -6.5, "upper_mark_eV": -3.5}}, "states_at_the_fermi_level_per_eV_per_atom": 0.6, "mean_states_per_eV_per_atom_in_ranges_from_the_fermi_level": {"−1.5 to 0 eV": 0.55, "−0.3 to 0 eV": 0.55, "0 to 0.3 eV": 0.51, "0 to 1.5 eV": 0.7}, "shares_at_the_fermi_level_percent": {"Hf 5d": 58, "Ni 3d": 11, "Au 5d": 9, "the rest": 23}, "states_at_the_fermi_level_per_eV_per_atom_of_its_element": {"Hf 5d": 0.93, "Ni 3d": 0.26, "Au 5d": 0.14}}, "structure": {"cell": {"a": 6.889, "c": 3.313}, "sites": [["Hf", "3f", 0.4125, 0, 0], ["Ni", "2d", "1/3", "2/3", 0.5], ["Au", "3g", 0.7581, 0, 0.5]], "relaxed_in": "r²SCAN", "starting_structure": "a guess, made by putting other elements into another crystal's structure, and relaxing or resizing it with learned potentials"}, "ground_state": {"method": "r²SCAN", "program": "our DFT code", "energy_above_hull_meV_per_atom": 1, "magnetic_order": "none"}, "notes_on_the_results": {"notes": ["Within 1.5 eV of the Fermi level the density of states, per eV and atom and averaged over about 0.1 eV, is highest (1.17) at +0.90 eV. It stays above half of that from +0.53 to +1.33 eV. Within 1.5 eV of the Fermi level it is lowest (0.39) at +0.35 eV."]}, "run_times": {"this_property": ["Our DFT code, r²SCAN single point with density of states (8 atoms, 396 k-points, 2,420-point k-mesh for the density of states): 90 s on 4 vCPUs (AMD EPYC)."]}}